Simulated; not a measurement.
{"formula": "Fr2HgF6", "space_group": "Fm-3m", "property": "effective masses", "method": {"name": "r²SCAN without spin–orbit coupling or phonons, as the bare bands' conductivity masses, averaged over each edge's carriers at 300 K", "program": "The DFT code and BoltzTraP2 26.3.1"}, "notes": ["The distance to the next band is the least at one k-point, among the states within 0.1 eV of the edge.", "The masses are averaged over magnetic domains.", "Spin–orbit coupling on its heavy atoms can change the masses markedly.", "The moments are held in their order, which a real crystal may have lost at 300 K. Another order, even of nearly the same energy, can halve or double a heavy mass.", "The remaining notes are on the crystal's structure and ground state.", "Nearly all the compounds of Fr from which the hull is built are copies of like elements' compounds, so a missing competing phase is likelier than usual.", "The gap of a halide in r²SCAN is typically 25 to 35% too narrow, by our tests.", "r²SCAN can choose the wrong magnetic order, or give one to a crystal that really has none."], "caution": "Some of these results are doubtful; see the notes after them.", "values": {"electron_mass_mₑ": 9.4, "electron_density_of_states_mass_mₑ": 8.0, "effective_density_of_conduction_states_at_300_K_per_cm3": 5.7e+20, "distance_to_the_next_conduction_band_of_its_spin_eV": 0.0, "hole_mass_mₑ": 22, "hole_density_of_states_mass_mₑ": 14, "effective_density_of_valence_states_at_300_K_per_cm3": 1.3e+21, "distance_to_the_next_valence_band_of_its_spin_eV": 0.0}, "structure": {"cell": {"a": 9.336}, "sites": [["Fr", "8c", 0.25, 0.25, 0.25], ["Hg", "4a", 0, 0, 0], ["F", "24e", 0.2226, 0, 0]], "relaxed_in": "r²SCAN", "starting_structure": "a guess, made by putting other elements into another crystal's structure, with its cell estimated from like compounds, by learned potentials and a fit to DFT's volumes"}, "ground_state": {"method": "r²SCAN", "program": "dft", "energy_above_hull_meV_per_atom": 0, "magnetic_order": "antiferromagnetic"}, "notes_on_the_results": {"notes": ["The gap of these bands, 1.24 eV, is well under HSE06's, 2.59, so their edges may be other states than the real ones, or have other shapes.", "The magnetic cell is twice as large as the crystal's primitive cell. That folds the bands, so the next band can be the same one, brought from another wavevector.", "The interpolation failed our checks on a uniform k-mesh of 150 points, so these masses are from one of 392, with any finer points near the band edges."], "on_the_method": {"known_error": "We have no test on magnets or on bands as narrow as its electrons' and holes', whose masses depend strongly on the functional, and whose real carriers often hop as small polarons."}}, "run_times": {"this_property": ["r²SCAN single point with band energies, 10 runs (18 atoms, 108 k-points, spin-polarised): from 11 s (bands at 1 k-point) to 2.9 min (bands at 320 k-points) on 16 vCPUs, summing to 11 min.", "BoltzTraP2, band interpolation and Boltzmann transport, 2 runs (18 atoms, 8 bands): 4 s (71 irreducible k-points) and 5 s (261 irreducible k-points) on 4 vCPUs (AMD EPYC).", "Together these used 3.0 vCPU-hours."]}}